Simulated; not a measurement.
{"film": "amorphous InGaZnO₄ of low density (5.53 g/cm³)", "defect": "one H in an oxygen vacancy", "series": "Single H atoms in oxygen vacancies in amorphous InGaZnO₄ of low density (5.53 g/cm³), from site to site", "method": "Plane-wave PAW DFT in our DFT code, at the one k-point (¼, ¼, ¼) and at the film's own fixed lattice. r²SCAN found the structures, with the middle of a smooth cutoff at 330 eV in the searches and then at 540 eV. HSE06, DD-PBE0 and HISS are single points at those structures, at 510 eV. DD-PBE0 has 1/ε∞ = 0.292 of exact exchange, by the film's calculated ε∞, and HISS is a double range-separated hybrid. An even number of electrons was relaxed without spin, and then tested for a lower magnetic state in r²SCAN, but in the hybrids only at saddles with a narrow gap. \"HSE06, relaxed\" is no single point, but has each structure converged again in HSE06. At each charge DFT relaxed starting structures about the site, and for a full shell that stayed there a learned potential proposed more. The lowest form at the site was taken, which needn't be the lowest in the cell. Where hops were searched, it then settled, step by step, into any lower minimum that it reaches with its electrons kept, either over less than 0.2 eV or, if that minimum is no hop away, by a way no higher than its lowest hop. Values are for the settled form unless they say otherwise. Only forms with the H on metal were searched, and a hydroxyl beside trapped electrons may lie lower. Further electrons count as the defect's if a metal within 4.2 Å of the H has a good share of them, so their trap may be a new bond beside it. Some starts at −1 moved metals or an O by 1 to 3 Å to make room for one, and how fast such a form arises is unknown. The learned potential followed up only the first round of those starts, and only where that gave a new or lower form. A hop moves an O or H by over 1.5 Å to another site, or changes what an H is bonded to. It keeps any trapped electrons at every minimum and saddle on its way, and in r²SCAN has a barrier back of at least 0.15 eV. Its barrier is r²SCAN's highest saddle over the start, with no zero-point energy or correction for images. Where it has several, those within 0.1 eV of that one were tested too, and some lower ones, as where its prefactor is large. Its rate adds the waiting time over any of them that lengthens the wait by a quarter or more in some method. An untested one may still be the slowest. A rate is along that one way, and counts no time in any minimum but the start. A hop's end may fall further. A single hop may be undone, so these aren't the activation energies of diffusion. Climbing-image nudged elastic bands (NEBs) ran towards the likeliest neighbouring minima. A saddle was sought at each hump, and any that converged was relaxed down both sides, until saddles, or NEBs with no hump, joined the two ends, or a few rounds had run. The lowest hops found are given, with each sort of end in turn. Rates are from harmonic transition-state theory with quantum modes and no thermal expansion, times Skodje and Truhlar's tunnelling factor for a parabolic barrier. A prefactor is one saddle's rate divided by exp(−barrier/kT), so it includes the zero-point energy, which the barrier leaves out. Every method's rate has r²SCAN's prefactor, in which any other mode within 15 cm⁻¹ of zero counts as 15. The modes are the whole cell's, at the lower cutoff. Structures and charges are r²SCAN's. In, Ga and Zn count as bonded to O within 2.65, 2.35 and 2.5 Å, and to H within 2.45, 2.2 and 2.25. A bond to O is broken or made if it passes that by 0.15 Å on both sides. Coordinates are in Å from the O, the vacant site, the H or the middle of two H.", "film's_making": "The film is modelled by 8 cubic, periodic and stoichiometric cells of 168 atoms, with no surface and no hydrogen of their own. A learned potential cooled each from a melt, at 10 K/ps from 1,900 to 700 K, in a swollen box that it then released, which left it less dense, with wider voids. r²SCAN relaxed the cells to zero pressure, though a cube keeps a shear stress of about 1 GPa, and aged them: it put a vacancy (neutral, and +2) or a proton at each O, or a hydride beside each metal atom, relaxed, undid that and relaxed again, and kept any form that was over 0.04 eV lower with no O–O or metal–metal bond. A wider search can still find lower ones. A sputtered or ALD film isn't made so, and its structure may differ.", "known_errors": "At 34 sites r²SCAN's search was repeated with twice the effort and another seed. Of their 50 lowest barriers, 37 stayed within 0.05 eV. The rest moved by a median of 24%, and three several-fold, mostly as the defect began in another form. At the full cutoff and with opposite finite differences, 12 hops' r²SCAN prefactors moved by 0.08 of a decade (root mean square; 20%), but the harmonic approximation itself wasn't tested. Converged again in cells eight times as large, in r²SCAN at the lower cutoff, 61 barriers moved by 0.10 eV (root mean square; 12% of their mean), and most where the defect rearranges the film widely. Nine more had saddles whose filled level lay over r²SCAN's conduction edge or within 0.3 eV of it, and at least four of those ionised. Even with their electrons kept at the defect, the nine fell by 25% on average (17% in HSE06 at those structures), and two by over 75%. At the same structures, 31 r²SCAN barriers differed in VASP by 0.05 eV (root mean square; 6%). Against the RPA at the same structures, 36 barriers of defects with H were on average 12% lower in r²SCAN, and 7 to 8% in HSE06 and DD-PBE0, while HISS's scattered by 12%. For 24 of bare vacancies, the root mean square difference was 5% in HSE06 and DD-PBE0, 10% in r²SCAN and 14% in HISS.", "lab_check": "We found no measured barrier or rate that is known to be this defect's, so these values are unchecked. Models of films' anneals and transistors' drift that were built on like calculations have missed their tests against measurements.", "cell": {"atoms": "In24 Ga24 Zn24 O96", "side_Å": 13.11, "film's_density_g/cm³": 5.53}, "site": "cell 1, site 145 (In3Ga), an O that was chosen at random, apart from its cell's others", "charges": [{"charge": "+1", "start": {"vacant_O_site_in_the_perfect_film": {"its_metals_(and_how_many_O_each_has)": "Ga at 1.90 Å (5 O), In at 2.25 Å (6 O), In at 2.25 Å (6 O), In at 2.32 Å (5 O)", "Bader_charge_e": -1.33, "electron's_potential_energy_over_the_mean_at_O_eV": 0.36}, "hydrogen_is": "H on metal", "hydrogen": [{"nearest_O_Å": 2.426, "its_metals": "Ga at 1.68 Å (4 O), In at 2.03 Å (5 O)", "Bader_charge_e": -0.49}]}, "search": "36 relaxations at neighbouring places, 14 NEBs and 19 saddles", "ionising": "It can give electrons to the conduction band, as it becomes a hydroxyl. In r²SCAN the lowest such way found has its top 1.45 eV over the start. That is only an upper bound, and has no rate, since the band lies well over its true edge at this k-point.", "hops": [{"hop": "H moves among the metals", "saddles_on_the_way": 1, "H_moves_Å": [3.7], "film's_change": {"furthest_move": "O by 1.07 Å", "move_over_0.5_Å": "1 O"}, "saddle": {"its_unstable_mode_moves_most": "H", "hydrogen": [{"nearest_O_Å": 2.477, "its_metals": "In at 1.82 Å (4 O), In at 2.42 Å (5 O)", "Bader_charge_e": -0.39}], "atoms_within_3.5_Å_of_the_moving_H_xyz": "H 0.00 0.00 0.00; In -0.71 -0.09 1.67; In 2.01 1.19 0.64; O 1.41 -0.25 2.02; O -0.63 1.14 -2.20; O -1.92 1.49 0.81; Ga -1.66 2.00 -0.90; O 2.54 0.05 -1.10; Zn 1.42 1.32 -2.36; O 1.60 2.73 -0.96", "imaginary_wavenumber_cm⁻¹": 253}, "end": {"hydrogen_is": "H on metal", "hydrogen": [{"nearest_O_Å": 2.818, "its_metals": "In at 1.75 Å (4 O)", "Bader_charge_e": -0.35}]}, "end_over_the_start_eV": {"r²SCAN": 0.18, "HSE06": 0.14, "DD-PBE0": 0.13, "HISS": 0.11, "HSE06, relaxed": 0.13}, "barrier_eV": {"r²SCAN": 0.44, "HSE06": 0.44, "DD-PBE0": 0.44, "HISS": 0.48, "HSE06, relaxed": 0.45}, "barrier's_range_across_methods": {"eV": 0.04, "percent_of_their_mean": 9}, "repeats": [{"method": "Exact exchange with RPA correlation in our DFT code, on r²SCAN's orbitals, with a screening cutoff of 200 eV and at the same k-point and structures. The program warns of so coarse a mesh, but in one InGaZnO₄ cell a 2×2×2 one moved a level and two barriers by under 0.01 eV (about 1% of a barrier).", "barrier_eV": 0.41}], "zero-point_change_eV": -0.05, "rates": {"100 °C": {"prefactor_THz": 43.0, "log10_of_the_rate_per_second": {"r²SCAN": 7.7, "HSE06": 7.7, "DD-PBE0": 7.7, "HISS": 7.2, "HSE06, relaxed": 7.6}, "range_in_decades": 0.5, "H's_rate_over_D's": 1.6}, "250 °C": {"prefactor_THz": 36.0, "log10_of_the_rate_per_second": {"r²SCAN": 9.3, "HSE06": 9.3, "DD-PBE0": 9.3, "HISS": 9.0, "HSE06, relaxed": 9.2}, "range_in_decades": 0.4, "H's_rate_over_D's": 1.4}, "400 °C": {"prefactor_THz": 33.0, "log10_of_the_rate_per_second": {"r²SCAN": 10.2, "HSE06": 10.2, "DD-PBE0": 10.2, "HISS": 10.0, "HSE06, relaxed": 10.2}, "range_in_decades": 0.3, "H's_rate_over_D's": 1.4}}}, {"hop": "from H on metal to a hydroxyl", "saddles_on_the_way": 2, "H_moves_Å": [5.49], "film's_change": {"furthest_move": "O by 1.40 Å", "move_over_0.5_Å": "3 O", "bonds_broken": "2 In–O"}, "saddle": {"its_unstable_mode_moves_most": "O", "hydrogen": [{"nearest_O_Å": 1.738, "its_metals": "In at 1.76 Å (4 O), In at 2.30 Å (4 O)", "Bader_charge_e": -0.16}], "moving_O's_metals": "Zn at 1.90 Å (4 O), In at 1.98 Å (4 O)", "atoms_within_3.5_Å_of_the_moving_O_xyz": "O 0.00 0.00 0.00; H 0.51 1.30 -1.04; Zn 1.15 0.68 1.35; In -1.68 0.96 -0.43; O 0.07 0.11 3.01; O -3.19 -0.42 0.00; O 2.85 -0.42 1.44; O 1.22 2.62 1.46; O -1.77 2.48 1.10; O 0.64 -2.61 1.87; Ga -0.58 -1.63 2.79; Zn -1.27 1.55 2.81; In 1.26 2.60 -1.96", "imaginary_wavenumber_cm⁻¹": 266}, "end": {"hydrogen_is": "a hydroxyl", "hydrogen": [{"nearest_O_Å": 0.969, "next_O_Å": 2.17, "between_those_O_Å": 2.98, "nearest_O's_metals": "Zn at 1.97 Å (4 O), In at 2.15 Å (4 O)", "Bader_charge_e": 0.59}], "trapped_electrons": {"of_the_highest_filled_level": "In with 4 O has 24% (and gains 0.73 e), In with 4 O has 14% (and gains 0.31 e)", "closest_of_those_metals": "In–In at 2.92 Å, against 3.28 in the perfect film"}}, "end_over_the_start_eV": {"r²SCAN": -0.87, "HSE06": -0.99, "DD-PBE0": -0.97, "HISS": -0.93, "HSE06, relaxed": -0.98}, "barrier_eV": {"r²SCAN": 0.94, "HSE06": 0.91, "DD-PBE0": 0.92, "HISS": 0.96, "HSE06, relaxed": 0.92}, "barrier's_range_across_methods": {"eV": 0.05, "percent_of_their_mean": 5}, "zero-point_change_eV": -0.05, "rates": {"100 °C": {"prefactor_THz": 31.0, "log10_of_the_rate_per_second": {"r²SCAN": 0.8, "HSE06": 1.2, "DD-PBE0": 1.0, "HISS": 0.5, "HSE06, relaxed": 1.1}, "range_in_decades": 0.7, "H's_rate_over_D's": 1.5}, "250 °C": {"prefactor_THz": 24.0, "log10_of_the_rate_per_second": {"r²SCAN": 4.3, "HSE06": 4.6, "DD-PBE0": 4.5, "HISS": 4.1, "HSE06, relaxed": 4.5}, "range_in_decades": 0.5, "H's_rate_over_D's": 1.3}, "400 °C": {"prefactor_THz": 21.0, "log10_of_the_rate_per_second": {"r²SCAN": 6.3, "HSE06": 6.5, "DD-PBE0": 6.4, "HISS": 6.1, "HSE06, relaxed": 6.4}, "range_in_decades": 0.4, "H's_rate_over_D's": 1.2}}}, {"hop": "H moves among the metals", "saddles_on_the_way": 1, "H_moves_Å": [3.34], "film's_change": {"furthest_move": "O by 0.71 Å", "move_over_0.5_Å": "2 O", "bonds_broken": "2 Zn–O"}, "saddle": {"its_unstable_mode_moves_most": "H", "hydrogen": [{"nearest_O_Å": 2.477, "its_metals": "In at 1.84 Å (4 O)", "Bader_charge_e": -0.43}], "atoms_within_3.5_Å_of_the_moving_H_xyz": "H 0.00 0.00 0.00; In 0.21 0.86 1.61; Ga 1.11 -1.67 -1.24; Zn 0.22 1.88 -1.60; O 1.50 1.97 0.18; O 1.78 -0.02 -1.78; O -0.52 -1.54 -2.00; O -1.06 -0.83 2.21; O 0.86 -2.61 0.30; Zn -0.98 -2.43 0.99; O -1.30 2.27 1.84; In 3.15 0.65 -0.35; O -1.02 1.22 -2.98", "imaginary_wavenumber_cm⁻¹": 190}, "end": {"hydrogen_is": "H on metal", "hydrogen": [{"nearest_O_Å": 2.544, "its_metals": "Zn at 1.61 Å (3 O), In at 2.20 Å (4 O)", "Bader_charge_e": -0.41}]}, "end_over_the_start_eV": {"r²SCAN": 0.67, "HSE06": 0.59, "DD-PBE0": 0.56, "HISS": 0.41}, "barrier_eV": {"r²SCAN": 1.0, "HSE06": 0.88, "DD-PBE0": 0.85, "HISS": 0.77, "HSE06, relaxed": 0.87}, "barrier's_range_across_methods": {"eV": 0.24, "percent_of_their_mean": 27}, "zero-point_change_eV": -0.02, "rates": {"100 °C": {"prefactor_THz": 42.0, "log10_of_the_rate_per_second": {"r²SCAN": 0.1, "HSE06": 1.8, "DD-PBE0": 2.2, "HISS": 3.3, "HSE06, relaxed": 1.8}, "range_in_decades": 3.2, "H's_rate_over_D's": 1.5}, "250 °C": {"prefactor_THz": 42.0, "log10_of_the_rate_per_second": {"r²SCAN": 4.0, "HSE06": 5.2, "DD-PBE0": 5.4, "HISS": 6.2, "HSE06, relaxed": 5.2}, "range_in_decades": 2.3, "H's_rate_over_D's": 1.3}, "400 °C": {"prefactor_THz": 42.0, "log10_of_the_rate_per_second": {"r²SCAN": 6.1, "HSE06": 7.1, "DD-PBE0": 7.3, "HISS": 7.9, "HSE06, relaxed": 7.1}, "range_in_decades": 1.8, "H's_rate_over_D's": 1.3}}, "notes": ["At the end, relaxing in HSE06 led to another structure, with a move of 0.9 Å, so that has no value."]}]}], "note_on_the_runs": "A run of rough relaxations has up to four, with the time of all and the steps of the longest.", "run_times": ["rough r²SCAN relaxations of a search, in our DFT code, 9 runs (168 atoms): 319 to 600 s each on 8 vCPUs (AMD EPYC).", "rough r²SCAN bands, with their saddles and descents, in our DFT code, 14 runs (168 atoms): 495 to 2,642 s each on 8 vCPUs (AMD EPYC).", "r²SCAN saddle search and single point, in our DFT code, 4 runs (168 atoms): 238 to 314 s each on 8 vCPUs (AMD EPYC).", "single points in HSE06, DD-PBE0, HISS, with the search for lower states, in our DFT code, 6 runs (168 atoms): 40 to 59 s each on one H200.", "HSE06 saddle search and single point, in our DFT code, 3 runs (168 atoms): 30 to 33 s each on one H200.", "r²SCAN relaxation and single point, in our DFT code, 3 runs (168 atoms): 232 to 259 s each on 8 vCPUs (AMD EPYC).", "HSE06 relaxation and single point, in our DFT code, 3 runs (168 atoms): 24 to 31 s each on one H200.", "the whole cell's rough r²SCAN force constants, by finite differences, in our DFT code, 4 runs (168 atoms): 168 to 225 s each on one H200.", "single point with r²SCAN, then the RPA, in our DFT code, 2 runs (168 atoms): 99 to 105 s each on one H200."]}